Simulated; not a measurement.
{"formula": "Li4Ca3Sn2N6", "space_group": "C2/m", "property": "Bader charges", "method": {"name": "r²SCAN, with Bader's analysis of the density", "program": "our DFT code", "known_error": "In our tests on over 100 crystals, our DFT code's and VASP's mean charges of an element differed by 0.01 e in the median, and by about 0.3 e at most, in perchlorates, where our DFT code's match a calculation with all the electrons."}, "notes": ["Sites are numbered by element in the order of the structure's list, and are given only where an element's atoms differ by 0.05 e or more.", "A Bader charge is not an oxidation state: in a salt it's usually smaller, and in an alloy it also counts how the atoms share the space.", "Our own script averages the atoms' charges, and gives any maximum of the density on a bond between two like atoms of a non-metal or metalloid to those atoms.", "The values leave out spin–orbit coupling.", "The remaining notes are on the crystal's structure and ground state.", "The gap in r²SCAN is typically 20 to 30% too narrow, by our tests."], "structure": {"cell": {"a": 5.894, "b": 11.01, "c": 6.255, "beta": 94.18}, "sites": [["Li", "8j", 0.1348, 0.3079, 0.8805], ["Ca", "2a", 0, 0, 0], ["Ca", "4h", 0, 0.165, 0.5], ["Sn", "4i", 0.3956, 0, 0.6963], ["N", "4i", 0.2532, 0, 0.3552], ["N", "8j", 0.2225, 0.3417, 0.1934]], "relaxed_in": "r²SCAN", "starting_structure": "a guess, made by putting other elements into a known structure and scaling its cell"}, "values": {"mean_charges_e": {"Li": 0.86, "Ca": 1.48, "Sn": 1.73, "N": -1.89}, "charges_of_unlike_sites_e": {"N1": -1.8, "N2": -1.94}, "mean_basin_volumes_Å3": {"Li": 3.1, "Ca": 13.4, "Sn": 14.9, "N": 20.0}}, "ground_state": {"method": "r²SCAN", "program": "our DFT code", "energy_above_hull_meV_per_atom": 23, "magnetic_order": "none"}, "run_times": {"this_property": ["Our DFT code, r²SCAN single point with Bader charges (15 atoms, 200 k-points): 6 s on 16 vCPUs (AMD EPYC)."]}}